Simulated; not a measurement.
{"formula": "Ba3Y2ReO9", "space_group": "P-3m1", "property": "Bader charges", "method": {"name": "r²SCAN, with Bader's analysis of the density", "program": "our DFT code", "known_error": "In our tests on over 100 crystals, our DFT code's and VASP's mean charges of an element differed by 0.01 e in the median, and by about 0.3 e at most, in perchlorates, where our DFT code's match a calculation with all the electrons."}, "notes": ["Sites are numbered by element in the order of the structure's list, and are given only where an element's atoms differ by 0.05 e or more.", "A Bader charge is not an oxidation state: in a salt it's usually smaller, and in an alloy it also counts how the atoms share the space.", "Our own script averages the atoms' charges, and gives any maximum of the density on a bond between two like atoms of a non-metal or metalloid to those atoms.", "Electrons between the atoms, as in an electride, count as an atom's unless the density has a maximum there.", "The values leave out spin–orbit coupling.", "The remaining notes are on the crystal's structure and ground state.", "Without a U, r²SCAN can turn an insulating oxide or halide with moments into a metal.", "The magnetic orders were compared without spin–orbit coupling, which is strong on Re, and can change which is lowest.", "r²SCAN can give a metal moments that are too large, or that the real one lacks, and can choose the wrong order."], "caution": "The crystal's structure or ground state is in some doubt; see the notes after the results.", "values": {"mean_charges_e": {"Ba": 1.59, "Y": 2.18, "Re": 2.86, "O": -1.33}, "charges_of_unlike_sites_e": {"O1": -1.45, "O2": -1.27}, "mean_basin_volumes_Å3": {"Ba": 23.6, "Y": 11.8, "Re": 9.2, "O": 14.2}}, "structure": {"cell": {"a": 6.036, "c": 7.334}, "sites": [["Ba", "1a", 0, 0, 0], ["Ba", "2d", "1/3", "2/3", 0.3153], ["Y", "2d", "1/3", "2/3", 0.8276], ["Re", "1b", 0, 0, 0.5], ["O", "3e", 0.5, 0, 0], ["O", "6i", 0.1519, 0.8481, 0.6474]], "relaxed_in": "r²SCAN", "starting_structure": "a guess, made by putting other elements into another crystal's structure, and relaxing or resizing it with learned potentials"}, "ground_state": {"method": "r²SCAN", "program": "our DFT code", "energy_above_hull_meV_per_atom": 6, "magnetic_order": "ferromagnetic", "kind_of_order_is_decided_in_this_method": false}, "notes_on_the_results": {"notes": ["The remaining notes are on the crystal's structure and ground state.", "The magnetic order is undecided, since the lowest states are too close to rank with confidence.", "The Re ions lie on a symmetry axis and, by a rough count from the net moment, may have their d level partly filled. Uniform strains that split it led to no clearly lower state, but no run started from a Jahn–Teller distortion that alternates from ion to ion. So r²SCAN could have missed a gap that needs such a distortion, or an order of the orbitals or charges.", "Spin–orbit coupling takes the ground state's density of states at the Fermi level from 0.14 to 0.17 per eV per atom."]}, "run_times": {"this_property": ["Our DFT code, r²SCAN single point with Bader charges (15 atoms, 486 k-points, spin-polarised): 75 s on 16 vCPUs (Intel Xeon)."]}}